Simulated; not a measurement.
{"series": "Adsorption of SiH3(NEt2) on α-Al₂O₃(0001)", "what_changes": "how the surface is ended", "about": "These values are gathered from the members' own records, and the series may have further members that aren't given here. A pair of members is compared in the methods that have both. The methods disagree on it if two put it in opposite orders, each by more than any stated margin, and it's otherwise too close to tell if one is within that margin. Signs are counted likewise. A percentage is null where the mean size is within the margin. Agreement between methods doesn't show that they're right.", "quantities": [{"quantity": "adsorption energy, in eV", "methods_and_checks": ["Plane-wave PAW DFT, with one adsorbate in a periodic slab's cell. A learned potential proposed the poses, r²SCAN+rVV10 relaxed the best, and the other functionals took its lowest structure, which they relaxed again on metals and left as it was elsewhere, so another form may be lower in them. Each value is for the lowest structure found in which the adsorbate stays whole, counted from the clean slab and the free adsorbate, and is negative for binding. A member that reacted in every start, or in effect in its lowest structure, is missing. Reactions weren't searched for and no barrier was calculated, so a member with no remark on a lower product may be only metastable too. Members can also differ in their cell, as each one's coverage shows, and unlike surfaces in their slab's thickness and in how fully they're ended."], "members": [{"member": "bare α-Al₂O₃(0001)", "note": "0.7 per nm²; Si bonded to the surface's O at 1.72 Å, with 1 Si–H bond much stretched; the search also met a lower product of a reaction, at -2.62 eV in r²SCAN+rVV10; its class is unchecked against measurements; its own record has a doubt", "r²SCAN+rVV10": -2.4, "rev-vdW-DF2": -2.18, "RPBE-D3": -2.2, "HSE06-D3": -2.57, "ωB97M-V": -2.41}, {"member": "fluorinated α-Al₂O₃(0001), with 15.3 bridging F per nm²", "note": "0.7 per nm²; no bond to the surface; its class is unchecked against measurements", "r²SCAN+rVV10": -0.44, "rev-vdW-DF2": -0.36, "RPBE-D3": -0.41, "HSE06-D3": -0.53, "ωB97M-V": -0.49}, {"member": "hydroxylated α-Al₂O₃(0001), with 15.3 bridging OH per nm²", "note": "0.7 per nm²; hydrogen-bonded; its class is unchecked against measurements", "r²SCAN+rVV10": -0.74, "rev-vdW-DF2": -0.66, "RPBE-D3": -0.75, "HSE06-D3": -0.82, "ωB97M-V": -0.79}], "agreement": {"margin": 0.05, "all methods": {"on_each_member's_sign": {"agree": 3, "disagree": 0}, "on_each_pair's_order": {"agree": 3, "disagree": 0}}, "rev-vdW-DF2 against r²SCAN+rVV10": {"on_each_member's_sign": {"agree": 3, "disagree": 0}, "on_each_pair's_order": {"agree": 3, "disagree": 0}, "mean_difference": 0.127, "mean_absolute_difference_as_percent_of_the_mean_size": 10.6, "mean_absolute_difference_in_changes_between_members_as_percent_of_their_mean_size": 7.1}, "RPBE-D3 against r²SCAN+rVV10": {"on_each_member's_sign": {"agree": 3, "disagree": 0}, "on_each_pair's_order": {"agree": 3, "disagree": 0}, "mean_difference": 0.0733, "mean_absolute_difference_as_percent_of_the_mean_size": 6.7, "mean_absolute_difference_in_changes_between_members_as_percent_of_their_mean_size": 10.7}, "HSE06-D3 against r²SCAN+rVV10": {"on_each_member's_sign": {"agree": 3, "disagree": 0}, "on_each_pair's_order": {"agree": 3, "disagree": 0}, "mean_difference": -0.113, "mean_absolute_difference_as_percent_of_the_mean_size": 9.5, "mean_absolute_difference_in_changes_between_members_as_percent_of_their_mean_size": 4.6}, "ωB97M-V against r²SCAN+rVV10": {"on_each_member's_sign": {"agree": 3, "disagree": 0}, "on_each_pair's_order": {"agree": 3, "disagree": 0}, "mean_difference": -0.0367, "mean_absolute_difference_as_percent_of_the_mean_size": 3.1, "mean_absolute_difference_in_changes_between_members_as_percent_of_their_mean_size": 2.0}}}]}